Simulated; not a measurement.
{"material": "R-3m BaNiF₆(11-20) on R3m ZrCl₂(0001)", "family": "junctions of semiconductors and insulators", "design": {"substrate": "ZrCl2", "film": "BaNiF6", "fit": 1}, "method": "One abrupt interface between two stoichiometric slabs in vacuum, at 0 K, with the film strained to the substrate. Indices are on the axes of each space group's standard setting. Each crystal was relaxed beforehand in r²SCAN+rVV10 in VASP. The learned potential PET-MAD ranked its faces and endings, and with D3 chose the arrangement, and but for magnetic metals and some other magnets set the film's thinning and inner displacements and each slab's far face, which DFT holds as they are. r²SCAN+rVV10 in our DFT code (PAW, 480 eV, dipole correction) relaxed up to 6 Å on each side of the interface, and the same atoms of each slab alone, for up to three pairs of endings. The values are those of the pair with the highest work of separation less the cost of its two cuts, which is the potential's less what the bare slabs gain in DFT. Band edges are those of the unstrained bulk crystals in HSE06, plus any spin–orbit shift from r²SCAN in VASP, lined up by the atoms' potentials in each slab's middle, and followed to the interface along any field there.", "check_against_measurements": {"summary": "The valence offsets were compared with published measurements on 103 pairs, whatever face was measured, and the conduction offsets on 40, many of them derived from measured gaps. They were 0.91 and 0.93 eV off (root mean square). Half of the valence offsets were within 0.38 eV, but 19 missed by over 1 eV, and the worst by 3.9 eV. Sorted afterwards, those with a face that is said to be made neutral by a partly filled plane, or with a warning of a field, did no better than predicting no change, and those with a gap of over 6 eV were about 1.2 eV off. The work and the dipole are unchecked. About a fifth of the library was added after this comparison: most of its magnets, ordered alloys and semimetals, every crystal of over 24 atoms, and those with Pr, Nd or a noble gas.", "properties": {"valence offset": {"bar": "missed, with a mean error in a change of 0.92 eV, against a bar of 0.35 and 1.76 for predicting no change", "least_change_taken_as_resolved": "0.95 eV"}, "conduction offset": {"bar": "missed, with a mean error in a change of 0.70 eV, against a bar of 0.35 and 1.42 for predicting no change", "least_change_taken_as_resolved": "0.95 eV"}}}, "known_limit": "Our DFT code often warns that a k-mesh, which is shifted off Γ, lacks the crystal's symmetry. For 107 bulk crystals with that warning, the HSE06 gaps were within 0.1 eV of VASP's. Its effect on the slabs is untested.", "warnings": ["Nothing tests how far the two crystals would react in time, or whether this interface could be grown. Other faces, endings or oxygen contents can give very different values."], "caution": "Some of these results are doubtful; see the notes after them.", "substrate": {"formula": "ZrCl2", "space_group": "R3m", "lattice_lengths_A": [3.389, 3.389, 19.423], "face": "(0001)", "cells_in_the_ending": 1, "outer_planes_before_relaxing": "Cl, Zr at 1.7 Å", "on_the_relaxed_bare_face": "each element's outermost atom lies at a depth of 0.0 Å for Cl and 1.7 Å for Zr", "hse06_gap_eV": 1.37, "r2scan_rvv10_gap_without_spin_orbit_coupling_eV": 1.02, "spin_orbit_coupling_included": true, "bare_ionisation_energy_eV": 4.35, "bare_electron_affinity_eV": 2.99}, "film": {"formula": "BaNiF6", "space_group": "R-3m", "lattice_lengths_A": [7.248, 7.248, 6.913], "face": "(11-20)", "cells_in_the_ending": 1, "outer_planes_before_relaxing": "F₂, BaNiF₂ at 1.2 Å, F₂ at 2.5 Å", "on_the_relaxed_bare_face": "each element's outermost atom lies at a depth of 0.0 Å for F, 1.2 Å for Ni and 1.3 Å for Ba", "note": "The lattice lengths are the unstrained crystal's, and the bare levels the strained film's.", "hse06_gap_eV": 3.98, "r2scan_rvv10_gap_without_spin_orbit_coupling_eV": 2.13, "spin_orbit_coupling_included": true, "bare_ionisation_energy_eV": 10.61, "bare_electron_affinity_eV": 6.63}, "fit": "3 cells of BaNiF₆(11-20) on 9 of ZrCl₂(0001), with [2-201] along [41-50], in 89.5 Å² and 228 atoms; the film is strained by +3.8% and −0.6% in the plane and −1.1% along its normal", "values": {"valence_offset_eV": -3.48, "conduction_offset_eV": -0.87, "work_of_separation_J_per_m2": 0.4, "shortest_distance_across_A": 2.79, "interface_dipole_eV": 2.78, "alignment": "staggered (type II), with the lower conduction edge in BaNiF₆ and the higher valence edge in ZrCl₂"}, "standard_errors": {"valence_offset_eV": 0.2, "conduction_offset_eV": 0.2, "interface_dipole_eV": 0.2}, "definitions": {"valence_offset_eV": "The film's valence edge less the substrate's.", "conduction_offset_eV": "The film's conduction edge less the substrate's.", "work_of_separation_J_per_m2": "The energy to part the interface into two relaxed slabs, with the film still strained.", "shortest_distance_across_A": "The shortest distance between an atom of the substrate and one of the film.", "interface_dipole_eV": "How far joining raises the film's levels against the substrate's, from where a common vacuum level puts them.", "standard_errors": "Rough allowances for tied endings, a field in a slab, charge in r²SCAN's bands or a semimetal's gap on the k-mesh. They aren't statistical, and leave out the method's own error."}, "search": ["the learned potential PET-MAD, with D3's dispersion, relaxed 32 placings, and has a work of separation of 0.57 J/m² for this one", "ZrCl₂ ends, before relaxing and in one cell of its face, in Cl, Zr at 1.7 Å", "BaNiF₆ ends, before relaxing and in one cell of its face, in F₂, BaNiF₂ at 1.2 Å, F₂ at 2.5 Å"], "other_endings": [], "bonding": "shortest distance across 2.79 Å (F–Cl, the film's atom first); contacts within 1.17 times their covalent radii and 0.7 Å of both atoms' shortest: none", "structure": {"cell_A": [[-1.694, 8.805, 0.0], [-10.167, 0.0, 0.0], [0.0, 0.0, 56.0]], "symbols": "Cl Zr Cl Cl Zr Cl Cl Zr Cl Cl Zr Cl Cl Zr Cl Cl Zr Cl Cl Zr Cl Cl Zr Cl Cl Zr Cl Cl Zr Cl Cl Zr Cl Cl Zr Cl Cl Zr Cl Cl Zr Cl Cl Zr Cl Cl Zr Cl Cl Zr Cl Cl Zr Cl Cl Zr Cl Cl Zr Cl Cl Zr Cl Cl Zr Cl Cl Zr Cl Cl Zr Cl Cl Zr Cl Cl Zr Cl Cl Zr Cl Cl Zr Cl Cl Zr Cl Cl Zr Cl Cl Zr Cl Cl Zr Cl Cl Zr Cl Cl Zr Cl Cl Zr Cl Cl Zr Cl F F Ba Ni F F F F F F Ba Ni F F F F F F Ba Ni F F F F F F Ba Ni F F F F F F Ba Ni F F F F F F Ba Ni F F F F F F Ba Ni F F F F F F Ba Ni F F F F F F Ba Ni F F F F F F Ba Ni F F F F F F Ba Ni F F F F F F Ba Ni F F F F F F Ba Ni F F F F F F Ba Ni F F F F F F Ba Ni F F F F", "substrate_atoms": 108, "positions_from_the_learned_potential_A": [[-5.08, 0.98, 6.9], [-5.08, 2.93, 8.61], [-5.08, 0.98, 10.33], [-5.08, 2.93, 13.35], [-6.78, 1.96, 15.07], [-6.78, 0.0, 16.78], [-6.78, 1.96, 19.83], [-5.08, 0.98, 21.54], [-6.78, 1.96, 23.25], [-5.07, 0.94, 26.28], [-5.08, 2.9, 28.01], [-5.07, 0.93, 29.67], [-6.78, 3.91, 6.9], [-6.78, 5.87, 8.61], [-6.78, 3.91, 10.33], [-6.78, 5.87, 13.35], [-8.47, 4.89, 15.07], [-8.47, 2.93, 16.78], [-8.47, 4.89, 19.83], [-6.78, 3.91, 21.54], [-8.47, 4.89, 23.25], [-6.77, 3.88, 26.29], [-6.77, 5.84, 28.02], [-6.78, 3.88, 29.72], [-8.47, 6.85, 6.9], [-6.78, 0.0, 8.61], [-8.47, 6.85, 10.33], [-8.47, 8.8, 13.35], [-10.17, 7.83, 15.07], [-10.17, 5.87, 16.78], [-10.17, 7.83, 19.83], [-8.47, 6.85, 21.54], [-10.17, 7.83, 23.25], [-8.47, 6.81, 26.3], [-8.46, 8.77, 28.01], [-8.46, 6.82, 29.72], [-1.69, 0.98, 6.9], [-1.7, 2.93, 8.61], [-1.69, 0.98, 10.33], [-1.69, 2.93, 13.35], [-3.39, 1.96, 15.07], [-3.39, 0.0, 16.78], [-3.39, 1.96, 19.83], [-1.69, 0.98, 21.54], [-3.39, 1.96, 23.25], [-1.69, 0.95, 26.28], [-1.69, 2.91, 28.01], [-1.7, 0.95, 29.69], [-3.39, 3.91, 6.9], [-3.39, 5.87, 8.61], [-3.39, 3.91, 10.33], [-3.39, 5.87, 13.35], [-5.08, 4.89, 15.07], [-5.08, 2.93, 16.78], [-5.08, 4.89, 19.83], [-3.39, 3.91, 21.54], [-5.08, 4.89, 23.25], [-3.39, 3.88, 26.29], [-3.37, 5.84, 28.02], [-3.39, 3.87, 29.72], [-5.08, 6.85, 6.9], [-3.39, 0.0, 8.61], [-5.08, 6.85, 10.33], [-5.08, 8.8, 13.35], [-6.78, 7.83, 15.07], [-6.78, 5.87, 16.78], [-6.78, 7.83, 19.83], [-5.08, 6.85, 21.54], [-6.78, 7.83, 23.25], [-5.07, 6.81, 26.29], [-5.07, 8.76, 28.01], [-5.07, 6.81, 29.7], [-8.47, 0.98, 6.9], [-8.47, 2.93, 8.61], [-8.47, 0.98, 10.33], [-8.47, 2.93, 13.35], [-10.17, 1.96, 15.07], [-10.17, 0.0, 16.78], [-10.17, 1.96, 19.83], [-8.47, 0.98, 21.54], [-10.17, 1.96, 23.25], [-8.46, 0.95, 26.29], [-8.47, 2.9, 28.02], [-8.46, 0.93, 29.69], [-10.17, 3.91, 6.9], [-10.17, 5.87, 8.61], [-10.17, 3.91, 10.33], [-10.17, 5.87, 13.35], [-1.69, 4.89, 15.07], [-1.69, 2.93, 16.78], [-1.69, 4.89, 19.83], [-10.17, 3.91, 21.54], [-1.69, 4.89, 23.25], [-10.15, 3.88, 26.29], [-10.16, 5.83, 28.03], [-10.17, 3.86, 29.7], [-1.69, 6.85, 6.9], [-0.0, 0.0, 8.61], [-1.69, 6.85, 10.33], [-1.69, 8.8, 13.35], [-3.39, 7.83, 15.07], [-3.39, 5.87, 16.78], [-3.39, 7.83, 19.83], [-1.69, 6.85, 21.54], [-3.39, 7.83, 23.25], [-1.68, 6.81, 26.29], [-1.69, 8.77, 28.01], [-1.69, 6.83, 29.7], [-3.35, 7.95, 49.07], [-5.89, 8.24, 49.1], [-3.78, 3.72, 47.73], [-4.63, 8.13, 47.87], [-4.92, 6.36, 47.85], [-2.63, 1.09, 47.93], [-5.91, 8.34, 46.62], [-3.37, 7.98, 46.59], [-4.49, 4.95, 45.41], [-3.05, 2.41, 45.44], [-4.92, 0.78, 44.22], [-1.81, 2.24, 44.19], [-2.14, 0.49, 44.16], [-5.44, 6.93, 44.24], [-3.08, 2.46, 42.96], [-4.5, 5.01, 42.94], [-3.36, 7.92, 41.83], [-5.89, 8.29, 41.85], [-3.79, 3.72, 40.6], [-4.63, 8.12, 40.61], [-4.94, 6.36, 40.59], [-2.62, 1.07, 40.62], [-5.9, 8.33, 39.38], [-3.37, 7.95, 39.36], [-4.49, 4.98, 38.25], [-3.07, 2.42, 38.27], [-4.92, 0.79, 37.08], [-1.81, 2.26, 37.02], [-2.11, 0.5, 36.95], [-5.45, 6.96, 37.03], [-3.09, 2.45, 35.78], [-4.5, 5.06, 35.75], [-3.36, 7.86, 34.44], [-5.84, 8.29, 34.51], [-7.75, 6.68, 33.62], [-4.63, 8.1, 33.2], [-4.95, 6.33, 33.13], [-2.61, 1.07, 33.2], [-5.94, 8.28, 32.0], [-3.38, 7.98, 31.92], [-9.56, 5.02, 49.07], [-1.93, 5.3, 49.1], [-9.99, 0.79, 47.73], [-10.84, 5.19, 47.87], [-0.97, 3.43, 47.85], [-10.54, 6.96, 47.93], [-1.95, 5.41, 46.62], [-9.59, 5.04, 46.59], [-0.54, 2.01, 45.41], [-10.96, 8.28, 45.44], [-2.66, 6.65, 44.22], [-9.71, 8.11, 44.19], [-10.04, 6.36, 44.16], [-1.48, 3.99, 44.24], [-10.99, 8.33, 42.96], [-0.54, 2.08, 42.94], [-9.57, 4.98, 41.83], [-1.94, 5.36, 41.85], [-10.0, 0.78, 40.6], [-10.84, 5.18, 40.61], [-0.99, 3.43, 40.59], [-10.53, 6.94, 40.62], [-1.95, 5.39, 39.38], [-9.58, 5.01, 39.36], [-0.53, 2.05, 38.25], [-10.98, 8.29, 38.27], [-2.66, 6.66, 37.08], [-9.72, 8.13, 37.03], [-10.02, 6.37, 36.96], [-1.5, 4.02, 37.03], [-10.99, 8.33, 35.79], [-0.55, 2.12, 35.76], [-9.58, 4.99, 34.52], [-1.91, 5.33, 34.52], [-3.79, 3.72, 33.62], [-10.83, 5.18, 33.25], [-0.92, 3.4, 33.17], [-10.58, 6.97, 33.24], [-1.94, 5.27, 31.99], [-9.52, 5.14, 32.02], [-5.6, 2.08, 49.07], [-8.15, 2.37, 49.1], [-7.73, 6.66, 47.73], [-6.89, 2.26, 47.87], [-7.18, 0.49, 47.85], [-6.58, 4.02, 47.93], [-8.17, 2.47, 46.62], [-5.63, 2.11, 46.59], [-8.44, 7.88, 45.41], [-7.01, 5.34, 45.44], [-8.87, 3.72, 44.22], [-5.76, 5.18, 44.19], [-6.09, 3.43, 44.16], [-7.69, 1.06, 44.24], [-7.03, 5.39, 42.96], [-8.45, 7.95, 42.94], [-5.62, 2.05, 41.83], [-8.15, 2.42, 41.85], [-7.74, 6.65, 40.6], [-6.89, 2.25, 40.61], [-7.2, 0.49, 40.59], [-6.58, 4.01, 40.62], [-8.16, 2.46, 39.38], [-5.63, 2.08, 39.36], [-8.44, 7.92, 38.25], [-7.02, 5.36, 38.27], [-8.87, 3.73, 37.07], [-5.76, 5.2, 37.03], [-6.07, 3.44, 36.94], [-7.71, 1.08, 37.04], [-7.05, 5.42, 35.8], [-8.46, 8.0, 35.76], [-5.61, 1.98, 34.49], [-8.11, 2.39, 34.59], [-10.0, 0.79, 33.63], [-6.9, 2.28, 33.27], [-7.22, 0.51, 33.12], [-6.59, 4.05, 33.35], [-8.22, 2.51, 32.08], [-5.65, 2.24, 31.99]], "relaxed_positions_A": [[-5.08, 0.98, 6.9], [-5.08, 2.93, 8.61], [-5.08, 0.98, 10.33], [-5.08, 2.93, 13.35], [-6.78, 1.96, 15.07], [-6.78, 0.0, 16.78], [-6.78, 1.96, 19.83], [-5.08, 0.98, 21.54], [-6.78, 1.96, 23.25], [-5.09, 0.92, 26.3], [-5.1, 2.87, 28.03], [-5.08, 0.9, 29.69], [-6.78, 3.91, 6.9], [-6.78, 5.87, 8.61], [-6.78, 3.91, 10.33], [-6.78, 5.87, 13.35], [-8.47, 4.89, 15.07], [-8.47, 2.93, 16.78], [-8.47, 4.89, 19.83], [-6.78, 3.91, 21.54], [-8.47, 4.89, 23.25], [-6.79, 3.85, 26.31], [-6.78, 5.81, 28.03], [-6.79, 3.86, 29.72], [-8.47, 6.85, 6.9], [-6.78, 0.0, 8.61], [-8.47, 6.85, 10.33], [-8.47, 8.8, 13.35], [-10.17, 7.83, 15.07], [-10.17, 5.87, 16.78], [-10.17, 7.83, 19.83], [-8.47, 6.85, 21.54], [-10.17, 7.83, 23.25], [-8.48, 6.78, 26.31], [-8.48, 8.74, 28.02], [-8.47, 6.79, 29.74], [-1.69, 0.98, 6.9], [-1.7, 2.93, 8.61], [-1.69, 0.98, 10.33], [-1.69, 2.93, 13.35], [-3.39, 1.96, 15.07], [-3.39, 0.0, 16.78], [-3.39, 1.96, 19.83], [-1.69, 0.98, 21.54], [-3.39, 1.96, 23.25], [-1.7, 0.92, 26.3], [-1.7, 2.87, 28.02], [-1.7, 0.93, 29.72], [-3.39, 3.91, 6.9], [-3.39, 5.87, 8.61], [-3.39, 3.91, 10.33], [-3.39, 5.87, 13.35], [-5.08, 4.89, 15.07], [-5.08, 2.93, 16.78], [-5.08, 4.89, 19.83], [-3.39, 3.91, 21.54], [-5.08, 4.89, 23.25], [-3.4, 3.86, 26.31], [-3.39, 5.81, 28.03], [-3.4, 3.85, 29.74], [-5.08, 6.85, 6.9], [-3.39, 0.0, 8.61], [-5.08, 6.85, 10.33], [-5.08, 8.8, 13.35], [-6.78, 7.83, 15.07], [-6.78, 5.87, 16.78], [-6.78, 7.83, 19.83], [-5.08, 6.85, 21.54], [-6.78, 7.83, 23.25], [-5.09, 6.78, 26.31], [-5.09, 8.74, 28.02], [-5.08, 6.78, 29.72], [-8.47, 0.98, 6.9], [-8.47, 2.93, 8.61], [-8.47, 0.98, 10.33], [-8.47, 2.93, 13.35], [-10.17, 1.96, 15.07], [-10.17, 0.0, 16.78], [-10.17, 1.96, 19.83], [-8.47, 0.98, 21.54], [-10.17, 1.96, 23.25], [-8.48, 0.92, 26.31], [-8.48, 2.87, 28.03], [-8.48, 0.9, 29.72], [-10.17, 3.91, 6.9], [-10.17, 5.87, 8.61], [-10.17, 3.91, 10.33], [-10.17, 5.87, 13.35], [-1.69, 4.89, 15.07], [-1.69, 2.93, 16.78], [-1.69, 4.89, 19.83], [-10.17, 3.91, 21.54], [-1.69, 4.89, 23.25], [-10.17, 3.85, 26.31], [-10.18, 5.8, 28.04], [-10.18, 3.83, 29.71], [-1.69, 6.85, 6.9], [-0.0, 0.0, 8.61], [-1.69, 6.85, 10.33], [-1.69, 8.8, 13.35], [-3.39, 7.83, 15.07], [-3.39, 5.87, 16.78], [-3.39, 7.83, 19.83], [-1.69, 6.85, 21.54], [-3.39, 7.83, 23.25], [-1.7, 6.78, 26.31], [-1.7, 8.74, 28.02], [-1.7, 6.8, 29.71], [-3.34, 7.99, 49.05], [-5.88, 8.27, 49.08], [-3.78, 3.76, 47.71], [-4.62, 8.16, 47.85], [-4.92, 6.4, 47.82], [-2.63, 1.12, 47.91], [-5.9, 8.38, 46.6], [-3.37, 8.01, 46.57], [-4.49, 4.99, 45.39], [-3.05, 2.44, 45.42], [-4.92, 0.82, 44.2], [-1.8, 2.28, 44.16], [-2.13, 0.53, 44.14], [-5.43, 6.96, 44.22], [-3.08, 2.49, 42.94], [-4.49, 5.05, 42.92], [-3.35, 7.95, 41.81], [-5.89, 8.33, 41.83], [-3.78, 3.76, 40.58], [-4.63, 8.16, 40.58], [-4.94, 6.4, 40.56], [-2.62, 1.11, 40.6], [-5.9, 8.36, 39.36], [-3.36, 7.98, 39.34], [-4.48, 5.02, 38.23], [-3.07, 2.46, 38.25], [-4.91, 0.82, 37.02], [-1.8, 2.29, 37.0], [-2.12, 0.54, 36.95], [-5.44, 6.98, 37.02], [-3.09, 2.49, 35.77], [-4.49, 5.07, 35.74], [-3.35, 7.93, 34.54], [-5.85, 8.33, 34.58], [-7.74, 6.72, 33.58], [-4.62, 8.14, 33.3], [-4.96, 6.37, 33.25], [-2.59, 1.12, 33.28], [-5.92, 8.33, 32.1], [-3.36, 8.01, 32.04], [-9.56, 5.06, 49.05], [-1.93, 5.34, 49.08], [-9.99, 0.82, 47.71], [-10.84, 5.23, 47.85], [-0.97, 3.46, 47.82], [-10.53, 6.99, 47.91], [-1.95, 5.45, 46.6], [-9.58, 5.08, 46.57], [-0.53, 2.05, 45.39], [-10.96, 8.31, 45.42], [-2.66, 6.69, 44.2], [-9.71, 8.15, 44.16], [-10.04, 6.4, 44.14], [-1.48, 4.03, 44.22], [-10.98, 8.36, 42.94], [-0.54, 2.11, 42.92], [-9.57, 5.02, 41.81], [-1.94, 5.39, 41.83], [-10.0, 0.82, 40.58], [-10.84, 5.22, 40.58], [-0.99, 3.47, 40.56], [-10.53, 6.98, 40.6], [-1.95, 5.43, 39.36], [-9.58, 5.05, 39.34], [-0.53, 2.08, 38.23], [-10.97, 8.33, 38.25], [-2.65, 6.69, 37.01], [-9.71, 8.17, 37.0], [-10.03, 6.42, 36.95], [-1.49, 4.04, 37.02], [-11.0, 8.38, 35.77], [-0.54, 2.13, 35.75], [-9.56, 5.04, 34.58], [-1.92, 5.36, 34.59], [-3.78, 3.76, 33.58], [-10.83, 5.22, 33.32], [-0.93, 3.43, 33.26], [-10.56, 7.01, 33.32], [-1.94, 5.32, 32.09], [-9.54, 5.16, 32.1], [-5.6, 2.12, 49.05], [-8.14, 2.4, 49.08], [-7.73, 6.69, 47.71], [-6.88, 2.29, 47.85], [-7.18, 0.53, 47.82], [-6.58, 4.06, 47.91], [-8.16, 2.51, 46.6], [-5.63, 2.14, 46.57], [-8.44, 7.92, 45.39], [-7.01, 5.38, 45.42], [-8.87, 3.75, 44.2], [-5.76, 5.21, 44.16], [-6.09, 3.46, 44.14], [-7.69, 1.09, 44.22], [-7.03, 5.43, 42.94], [-8.45, 7.98, 42.92], [-5.61, 2.08, 41.81], [-8.15, 2.46, 41.83], [-7.74, 6.69, 40.58], [-6.89, 2.29, 40.58], [-7.2, 0.53, 40.56], [-6.57, 4.04, 40.6], [-8.16, 2.49, 39.36], [-5.62, 2.11, 39.34], [-8.44, 7.95, 38.23], [-7.02, 5.39, 38.25], [-8.86, 3.76, 37.02], [-5.76, 5.23, 37.0], [-6.08, 3.48, 36.95], [-7.7, 1.11, 37.03], [-7.04, 5.45, 35.78], [-8.45, 8.02, 35.74], [-5.62, 2.06, 34.54], [-8.13, 2.44, 34.61], [-9.99, 0.83, 33.57], [-6.9, 2.32, 33.31], [-7.21, 0.54, 33.19], [-6.58, 4.1, 33.37], [-8.2, 2.54, 32.13], [-5.64, 2.26, 32.06]], "largest_force_eV_per_A": 0.065}, "notes_on_the_results": {"warnings": ["In r²SCAN's narrower gaps the two crystals' bands overlap, so charge that passes between them may make the offsets too small."]}, "run_times": ["structure search with the learned potential PET-MAD and D3 (228 atoms): 514 s on 16 vCPUs (AMD EPYC).", "r²SCAN+rVV10 potentials and edges of a bulk crystal in our DFT code, 2 runs (3 to 8 atoms): 5 to 6 s each on 16 vCPUs (AMD EPYC).", "HSE06 band edges of a bulk crystal in our DFT code, 2 runs (3 to 8 atoms): 9 to 15 s each on 16 vCPUs (AMD EPYC, Intel Xeon).", "r²SCAN+rVV10 relaxation of a slab in our DFT code, 3 runs (108 to 228 atoms): 40 to 1,821 s each on 16 vCPUs (Intel Xeon).", "r²SCAN+rVV10 single point of a slab in our DFT code, 3 runs (108 to 228 atoms): 69 to 955 s each on 16 vCPUs (Intel Xeon)."]}